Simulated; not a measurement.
{"formula": "Sb2O2(SO4)", "space_group": "P2_12_12", "property": "band gap", "method": {"name": "HSE06, without phonons or spin–orbit coupling, but for the values that name the coupling", "program": "dft"}, "notes": ["HSE06's band edges were sought on its k-mesh, at points where the ground state's bands lie at or near their edges, and where its own levels pointed to a narrower gap. So a place that symmetry doesn't fix is usually taken from those bands, and is only rough.", "The change that spin–orbit coupling makes to the gap is from HSE06 made self-consistent with it.", "Coordinates of k are in the reciprocal axes of the conventional cell."], "structure": {"cell": {"a": 4.993, "b": 10.84, "c": 4.956}, "sites": [["Sb", "4c", 0.1338, 0.3143, 0.2059], ["S", "2a", 0, 0, 0.191], ["O", "4c", 0.0074, 0.7497, 0.8648], ["O", "4c", 0.0432, 0.1089, 0.3636], ["O", "4c", 0.239, 0.9824, 0.0154]], "relaxed_in": "r²SCAN+rVV10", "starting_structure": "a guess, made by putting other elements into another crystal's structure, and relaxing or resizing it with learned potentials"}, "values": {"band_gap_eV": 5.22, "gap_type": "indirect", "valence_top_at": "near k = (0.14, 0, 0.5)", "conduction_bottom_at": "near k = (0.3, 0, 0.27)", "least_direct_gap_eV": 5.35, "least_direct_gap_at": "near k = (0.24, 0, 0.38)", "band_gap_with_spin_orbit_eV": 5.1, "least_direct_gap_with_spin_orbit_eV": 5.25}, "ground_state": {"method": "r²SCAN+rVV10", "program": "dft", "energy_above_hull_meV_per_atom": 0, "band_gap_eV": 4.45, "band_gap_with_spin_orbit_eV": 4.34, "magnetic_order": "none"}, "notes_on_the_results": {"on_the_method": {"known_error": "In our tests on crystals other than halides to which it gave 4 to 6 eV, HSE06 missed 14 measured band gaps by 0.4 eV on average, nearly always too narrow, and 28 edges of absorption by as much, either way."}}, "run_times": {"this_property": ["HSE06 single point with band energies, 2 runs (18 atoms, 18 k-points): 45 s (bands at 5 k-points) and 63 s (bands at 3 k-points) on 16 vCPUs (AMD EPYC).", "HSE06+SOC single point with band energies (18 atoms, 18 k-points, bands at 5 k-points): 7.9 min on 16 vCPUs (AMD EPYC).", "Together these used 2.6 vCPU-hours."]}}